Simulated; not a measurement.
{"formula": "NbBeSi", "space_group": "Pnma", "property": "plasma frequency and Fermi velocity", "method": {"name": "r²SCAN", "program": "The DFT code and BoltzTraP2 26.3.1", "known_error": "In our tests on 28 metals, its plasma frequencies missed the measured ones by 13% in the median and were mostly too high, most of all in the magnets Fe and FeSn, at 1.7 and 2.6 times the measured."}, "notes": ["BoltzTraP2 interpolated the bands from 236 irreducible k-points. The sums over the Fermi surface are at 300 K, without spin–orbit coupling. The plasma frequency is Drude's, unscreened. All electrons are taken to have one mean free path λ, which isn't calculated. Correlations that make electrons heavier are left out."], "structure": {"cell": {"a": 6.031, "b": 3.628, "c": 6.909}, "sites": [["Nb", "4c", -0.0059, 0.25, 0.1904], ["Be", "4c", 0.2087, 0.25, 0.6006], ["Si", "4c", 0.3113, 0.25, 0.9198]], "relaxed_in": "r²SCAN", "starting_structure": "a guess, made by putting other elements into another crystal's structure, and relaxing or resizing it with learned potentials"}, "values": {"plasma_frequency_eV": 4.16, "rms_fermi_velocity_1e5_m_per_s": 4.87, "resistivity_times_mean_free_path_1e-16_ohm_m2": 14.6, "lowest_plasma_frequency_eV": 3.27, "highest_plasma_frequency_eV": 4.66, "resistivity_times_mean_free_path_along_best_axis_1e-16_ohm_m2": 12.1, "resistivity_times_mean_free_path_along_worst_axis_1e-16_ohm_m2": 22.9}, "ground_state": {"method": "r²SCAN", "program": "dft", "energy_above_hull_meV_per_atom": 6, "magnetic_order": "none"}, "notes_on_the_results": {"notes": ["The plasma frequency is 4.66 eV along a, 4.42 along b and 3.27 along c, with a root mean square of 4.16. On their own k-mesh, these sums have 0.35 states per eV and atom at the Fermi level.", "The resistivity times λ is 12.1 × 10⁻¹⁶ Ω m² along a, 12.8 along b and 22.9 along c, with a harmonic mean of 14.6."]}, "run_times": {"this_property": ["r²SCAN single point with band energies, 3 runs (12 atoms, 320 k-points): from 8 s (bands at 96 k-points) to 13 s (bands at 236 k-points) on 16 vCPUs (Intel Xeon), summing to 33 s.", "BoltzTraP2, band interpolation and Boltzmann transport, 2 runs (12 atoms, 5 bands): 4 s (96 irreducible k-points) and 5 s (236 irreducible k-points) on 4 vCPUs (Intel Xeon).", "Together these used 9.4 vCPU-minutes."]}}